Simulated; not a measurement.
{"film": "amorphous In–Ga–Zn oxide (In:Ga:Zn = 4:2:3)", "defect": "one F in place of an O", "series": "F atoms in place of O in amorphous In–Ga–Zn oxide (In:Ga:Zn = 4:2:3), from site to site", "method": "Plane-wave PAW DFT in our DFT code, at the one k-point (¼, ¼, ¼) and at the film's own fixed lattice. r²SCAN found the structures, with the middle of a smooth cutoff at 330 eV in the searches and then at 540 eV. HSE06, DD-PBE0 and HISS are single points at those structures, at 510 eV. DD-PBE0 has 1/ε∞ = 0.267 of exact exchange, by the film's calculated ε∞, and HISS is a double range-separated hybrid. An even number of electrons was relaxed without spin, and then tested for a lower magnetic state in r²SCAN, but not in the hybrids. \"HSE06, relaxed\" is no single point, but has each structure converged again in HSE06. At each charge DFT relaxed starting structures about the site. Where a first round of those gave a form of the wanted sort, with an even number of electrons, a learned potential proposed more. The lowest form of that sort was taken, which needn't be the lowest in the cell. Where hops were searched, it then settled, step by step, into any lower minimum that it reaches with its charge kept, either over less than 0.2 eV or, if that minimum is no hop away, by a way no higher than its lowest hop. The film wasn't annealed about it. At +1 it's the ion F⁻ at the chosen O's site, or within 2.5 Å of it. At −1, r²SCAN searched for a form that traps two further electrons on metals, of which one lies within 4.2 Å of that site or of the ion. Where there is none, or the level (+1/−1) lies over the conduction edge, it's a shallow donor as far as this search shows, and any such trap is at most metastable. Its starts had the ion at or beside its site, so that form and level are for an ion that has had no time to diffuse away. Parting into a neutral vacancy and a distant ion is often lower, and is estimated apart, where both were calculated. That adds the vacancy's formation energy to that of the added ion that is its cell's lowest in r²SCAN, with no interaction or barrier. Charge 0 wasn't searched, since all three traps of one electron that we tested gave it to the band in a larger cell. A hop moves the defect by over 1.5 Å, or changes which anions are bonded to each other. It keeps its charge all the way, and in r²SCAN has a barrier back of at least 0.15 eV. Ways on which the charge leaves for a band weren't aimed at, and don't count. A move of under 2.5 Å counts only if the ion both loses a metal and gains one. Changing places with an O was hardly searched. A hop may only cross the void that it's in, and leaving that can take several times as much, so the lowest doesn't show how mobile it is. Its hops were aimed at places between the film's atoms. Most leave its own site vacant, though an O may move in. Those by way of a second vacancy, which may be far lower, weren't searched. A hop's barrier is r²SCAN's highest saddle over the start, with no zero-point energy or correction for images. Where it has several, those within 0.1 eV of that one were tested too, and some lower ones, as where its prefactor is large. Its rate adds the waiting time over any of them that lengthens the wait by a quarter or more in some method. An untested one may still be the slowest. A rate is along that one way, and counts no time in any minimum but the start. A hop's end may fall further. A single hop may be undone, so these aren't the activation energies of diffusion. Climbing-image nudged elastic bands (NEBs) ran towards the likeliest neighbouring minima. A saddle was sought at each hump, and any that converged was relaxed down both sides, until saddles, or NEBs with no hump, joined the two ends, or a few rounds had run. The lowest hops found are given, with each sort of end in turn. Rates are from harmonic transition-state theory with quantum modes and no thermal expansion, times Skodje and Truhlar's tunnelling factor for a parabolic barrier. A prefactor is one saddle's rate divided by exp(−barrier/kT), so it includes the zero-point energy, which the barrier leaves out. Every method's rate has r²SCAN's prefactor, in which any other mode within 15 cm⁻¹ of zero counts as 15. The modes are the whole cell's, at the lower cutoff. Structures and charges are r²SCAN's. A way that was still unjoined after a few rounds of NEBs was dropped, unless those put it under every joined hop, in which case more were run. In, Ga and Zn count as bonded to O, F or N within 2.65, 2.35 and 2.5 Å, and to Cl within 0.35 more. Two anions are bonded within 2.1 Å, or 2.3 with Cl. A metal's count of O leaves out an added O₂. Its bond to O is broken or made if it passes that length by 0.15 Å on both sides.", "film's_making": "The film is modelled by 6 cubic, periodic and stoichiometric cells of 168 atoms, with no surface and no hydrogen of their own. A learned potential cooled each from a melt, at 10 K/ps from 1,900 to 700 K, at no pressure. 2 more of this film's cells were dropped for beginning to crystallise. r²SCAN relaxed the cells to zero pressure, though a cube keeps a shear stress of about 1 GPa, and aged them: it put a vacancy (neutral, and +2) or a proton at each O, or a hydride beside each metal atom, relaxed, undid that and relaxed again, and kept any form that was over 0.04 eV lower with no O–O or metal–metal bond. A wider search can still find lower ones. A sputtered or ALD film isn't made so, and its structure may differ.", "known_errors": "At 14 sites of seven such defects in two compositions, r²SCAN's search was repeated with about twice the starts and paths. Two, of F and Cl in an O's place, found lower starts and hadn't ended. Of the others' 14 lowest barriers, eight stayed within 0.05 eV, and six fell, by 3 to 23%, so a lower hop is often missed. Converged again in cells four times as large, in r²SCAN at the lower cutoff, 13 barriers moved by 0.06 eV (root mean square; 4% of their mean), and one of them by about 20%. Another, which moves 26 atoms, didn't converge there. At the same structures, 94 r²SCAN barriers, none of them O₂'s, differed in VASP by 0.05 eV (root mean square; 4% of their mean), and the oxide ion's by 9%. Against the RPA at the same structures, 131 barriers of F, Cl, N₂ and the oxide ion differed by 8% in r²SCAN, 4% in HSE06, 5% in DD-PBE0 and 14% in HISS (root mean squares, over their mean of 1.3 eV). These defects' prefactors weren't tested, and nor was the harmonic approximation.", "lab_check": "We know of no measured barrier or rate that is surely this defect's, so these values are unchecked.", "cell": {"atoms": "In32 Ga16 Zn24 O96", "side_Å": 12.96, "film's_density_g/cm³": 6.04}, "site": "cell 4, site 127 (In3Zn), an O that was chosen at random, apart from its cell's others", "charges": [{"charge": "+1", "start": {"it_is": "a fluoride ion", "its_anions": [{"atom": "F", "its_metals_(and_how_many_O_each_has)": "In at 2.16 Å (5 O), Zn at 2.29 Å (4 O), In at 2.34 Å (5 O), In at 2.38 Å (5 O)", "Bader_charge_e": -0.81}]}, "search": "18 relaxations at neighbouring places, 15 NEBs and 14 saddles, some of which may be the same", "hops": [{"hop": "F moves to another place", "its_move_Å": 3.74, "its_metals": {"kept": "In", "lost": "In2Zn", "gained": "Zn2"}, "from_its_site_at_the_start_and_the_end_Å": [0.1, 3.7], "an_O_ends_within_1_Å_of_where_it_was": true, "saddles_on_the_way": 2, "film's_change": {"furthest_move": "F by 3.74 Å", "move_over_0.5_Å": "1 F and 2 O", "bonds_broken": "2 In–O and 1 Ga–O", "bonds_made": "1 In–O, 1 Ga–O and 1 Zn–O"}, "saddle": {"its_unstable_mode_moves_most": "F", "its_anions": [{"atom": "F", "its_metals_(and_how_many_O_each_has)": "Zn at 2.00 Å (3 O), In at 2.15 Å (5 O), In at 2.48 Å (6 O)", "Bader_charge_e": -0.79}], "atoms_within_3.5_Å_of_the_moving_F_xyz": "F 0.00 0.00 0.00; Zn -0.02 0.02 -2.00; In 0.10 -2.11 0.40; In 1.45 0.70 1.89; O -0.64 -1.80 -1.65; O 0.98 2.28 0.50; O 1.88 -1.36 1.26; Zn -0.86 2.71 0.18; O -0.58 0.94 2.71; O -2.46 1.63 0.11; Zn -2.57 0.74 1.83; O -1.37 1.36 -2.65; In 2.73 2.06 -0.66", "imaginary_wavenumber_cm⁻¹": 47}, "end": {"it_is": "a fluoride ion", "its_anions": [{"atom": "F", "its_metals_(and_how_many_O_each_has)": "Zn at 2.05 Å (4 O), In at 2.24 Å (5 O), Zn at 2.48 Å (4 O)", "Bader_charge_e": -0.81}]}, "end_over_the_start_eV": {"r²SCAN": 0.68, "HSE06": 0.65, "DD-PBE0": 0.66, "HISS": 0.74, "HSE06, relaxed": 0.64}, "barrier_eV": {"r²SCAN": 1.5, "HSE06": 1.54, "DD-PBE0": 1.55, "HISS": 1.66, "HSE06, relaxed": 1.53}, "barrier's_range_across_methods": {"eV": 0.16, "percent_of_their_mean": 10}, "zero-point_change_eV": -0.03, "rates": {"100 °C": {"prefactor_THz": 18.0, "log10_of_the_rate_per_second": {"r²SCAN": -7.0, "HSE06": -7.5, "DD-PBE0": -7.7, "HISS": -9.1, "HSE06, relaxed": -7.5}, "range_in_decades": 2.1}, "250 °C": {"prefactor_THz": 17.0, "log10_of_the_rate_per_second": {"r²SCAN": -1.2, "HSE06": -1.6, "DD-PBE0": -1.7, "HISS": -2.7, "HSE06, relaxed": -1.5}, "range_in_decades": 1.5}, "400 °C": {"prefactor_THz": 17.0, "log10_of_the_rate_per_second": {"r²SCAN": 2.0, "HSE06": 1.7, "DD-PBE0": 1.6, "HISS": 0.8, "HSE06, relaxed": 1.7}, "range_in_decades": 1.2}}}], "barriers_of_the_other_hops_that_were_found,_in_r²SCAN_at_the_lower_cutoff_eV": [2.19, 2.68, 2.83, 2.88, 2.92, 3.29]}], "note_on_the_runs": "A run of rough relaxations has up to four, with the time of all and the steps of the longest.", "run_times": ["rough r²SCAN relaxations of a search, in our DFT code, 5 runs (168 atoms): 327 to 2,747 s each on 4 vCPUs (AMD EPYC, Intel Xeon).", "rough r²SCAN bands, with their saddles and descents, in our DFT code, 15 runs (168 atoms): 477 to 5,262 s each on 4 vCPUs (AMD EPYC, Intel Xeon).", "r²SCAN saddle search and single point, in our DFT code (168 atoms): 535 s on 8 vCPUs (Intel Xeon).", "single points in HSE06, DD-PBE0, HISS, with the search for lower states, in our DFT code, 2 runs (168 atoms): 42 to 48 s each on one H100.", "HSE06 saddle search and single point, in our DFT code (168 atoms): 39 s on one H100.", "r²SCAN relaxation and single point, in our DFT code (168 atoms): 168 s on 8 vCPUs (AMD EPYC).", "HSE06 relaxation and single point, in our DFT code (168 atoms): 25 s on one H100.", "the whole cell's rough r²SCAN force constants, by finite differences, in our DFT code, 2 runs (168 atoms): 206 s each on one H100."]}